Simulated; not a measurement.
{"formula": "Cs2NaAg3F12", "space_group": "R-3", "property": "magnetic ground state among collinear orders", "method": {"name": "r²SCAN", "program": "dft", "known_error": "On insulators without a U in our tests, it told rightly whether a magnet has a net moment or is an antiferromagnet in 124 of 135, missed measured ordered moments by 0.4 μB on average, and gave an order to 9 of 22 that really have none. Its competing phases and elements may have used any of our builds. Put on one zero, their energies agreed within 0.13 meV per atom in nine of ten, but about one magnetic run in fifty ended in another state."}, "notes": ["In our tests on oxides and fluorides of Cu or Ag that is beyond divalent, the gap in r²SCAN was typically 45 to 65% narrower than HSE06's, which may itself be too wide."], "values": {"magnetic_order": "none", "kind_of_order_is_decided_in_this_method": true, "net_moment_μB_per_formula_unit": 0.0}, "structure": {"cell": {"a": 7.852, "c": 17.706}, "sites": [["Cs", "6c", 0, 0, 0.3686], ["Na", "3a", 0, 0, 0], ["Ag", "9d", 0.5, 0, 0.5], ["F", "18f", 0.0036, 0.2271, 0.9217], ["F", "18f", 0.0648, 0.8063, 0.2276]], "relaxed_in": "r²SCAN", "starting_structure": "a guess, made by putting other elements into another crystal's structure, and relaxing or resizing it with learned potentials"}, "ground_state": {"method": "r²SCAN", "program": "dft", "energy_above_hull_meV_per_atom": 4}, "notes_on_the_results": {"notes": ["No moments survive from a start with parallel spins."]}}